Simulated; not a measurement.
{"series": "Paramagnetic pairs with a vacancy of Hf in Hf₀.₅Zr₀.₅O₂ in hafnia's polar orthorhombic form, with Hf and Zr in alternate (001) planes, at the charge -1", "what_changes": "its partner (a small v is a vacancy)", "about": "These values are gathered from the members' own records, and the series may have further members that aren't given here. A pair of members is compared in the methods that have both. The methods disagree on it if two put it in opposite orders, each by more than any stated margin, and it's otherwise too close to tell if one is within that margin. Signs are counted likewise. A percentage is null where the mean size is within the margin. Agreement between methods doesn't show that they're right.", "quantities": [{"quantity": "the principal hyperfine coupling of ¹⁷⁷Hf, for the shell and along the axis where it's largest in HSE06, in MHz", "methods_and_checks": ["These are calculated by DFT in VASP, in HSE06, a dielectric-dependent PBE0, r²SCAN and PBEsol, all at HSE06's static structure, with no spin–orbit coupling. Even in the hybrids, a small isotropic part can be off by tens of per cent or more for that reason, as each record's tests on radicals show. Each cell has one k-point. For the same spin density a coupling goes as 1/S. Against measured couplings, HSE06's median error in size was 7% for nuclei other than transition-metal guests' own, which passed our check, and 39% for those, which missed it: d³ and d⁵ ions were too small, and the d⁷ and d⁸ ions of Co, Ni and Cu too large."], "members": [{"member": "W_Hf, S = 1/2", "note": "a small coupling of Zr is rough; never the lowest charge", "HSE06": -22.4, "DD-PBE0": -21.9, "r²SCAN": -22.2, "PBEsol": -20.5}, {"member": "v_O, S = 1/2", "note": "on site 2 of O's 4 kinds (2 Hf and 1 Zr at a mean 2.11 Å in the crystal); a small coupling of Zr is rough; never the lowest charge", "HSE06": -9.35, "DD-PBE0": -8.95, "r²SCAN": -8.45, "PBEsol": -6.87}], "agreement": {"margin": 1.0, "all methods": {"on_each_member's_sign": {"agree": 2, "disagree": 0}, "on_each_pair's_order": {"agree": 1, "disagree": 0}}, "DD-PBE0 against HSE06": {"on_each_member's_sign": {"agree": 2, "disagree": 0}, "on_each_pair's_order": {"agree": 1, "disagree": 0}, "mean_difference": 0.45, "mean_absolute_difference_as_percent_of_the_mean_size": 2.8, "mean_absolute_difference_in_changes_between_members_as_percent_of_their_mean_size": 0.8}, "r²SCAN against HSE06": {"on_each_member's_sign": {"agree": 2, "disagree": 0}, "on_each_pair's_order": {"agree": 1, "disagree": 0}, "mean_difference": 0.55, "mean_absolute_difference_as_percent_of_the_mean_size": 3.5, "mean_absolute_difference_in_changes_between_members_as_percent_of_their_mean_size": 5.4}, "PBEsol against HSE06": {"on_each_member's_sign": {"agree": 2, "disagree": 0}, "on_each_pair's_order": {"agree": 1, "disagree": 0}, "mean_difference": 2.19, "mean_absolute_difference_as_percent_of_the_mean_size": 13.8, "mean_absolute_difference_in_changes_between_members_as_percent_of_their_mean_size": 4.4}}}, {"quantity": "the principal hyperfine coupling of ¹⁷O, for the shell and along the axis where it's largest in HSE06, in MHz", "methods_and_checks": ["These are calculated by DFT in VASP, in HSE06, a dielectric-dependent PBE0, r²SCAN and PBEsol, all at HSE06's static structure, with no spin–orbit coupling. Even in the hybrids, a small isotropic part can be off by tens of per cent or more for that reason, as each record's tests on radicals show. Each cell has one k-point. For the same spin density a coupling goes as 1/S. Against measured couplings, HSE06's median error in size was 7% for nuclei other than transition-metal guests' own, which passed our check, and 39% for those, which missed it: d³ and d⁵ ions were too small, and the d⁷ and d⁸ ions of Co, Ni and Cu too large."], "members": [{"member": "W_Hf, S = 1/2", "note": "a small coupling of Zr is rough; never the lowest charge", "HSE06": -297.0, "DD-PBE0": -289.0, "r²SCAN": -336.0, "PBEsol": -236.0}, {"member": "v_O, S = 1/2", "note": "on site 2 of O's 4 kinds (2 Hf and 1 Zr at a mean 2.11 Å in the crystal); a small coupling of Zr is rough; never the lowest charge", "HSE06": -257.0, "DD-PBE0": -247.0, "r²SCAN": -280.0, "PBEsol": -193.0}], "agreement": {"margin": 1.0, "all methods": {"on_each_member's_sign": {"agree": 2, "disagree": 0}, "on_each_pair's_order": {"agree": 1, "disagree": 0}}, "DD-PBE0 against HSE06": {"on_each_member's_sign": {"agree": 2, "disagree": 0}, "on_each_pair's_order": {"agree": 1, "disagree": 0}, "mean_difference": 9.0, "mean_absolute_difference_as_percent_of_the_mean_size": 3.2, "mean_absolute_difference_in_changes_between_members_as_percent_of_their_mean_size": 5.0}, "r²SCAN against HSE06": {"on_each_member's_sign": {"agree": 2, "disagree": 0}, "on_each_pair's_order": {"agree": 1, "disagree": 0}, "mean_difference": -31.0, "mean_absolute_difference_as_percent_of_the_mean_size": 11.2, "mean_absolute_difference_in_changes_between_members_as_percent_of_their_mean_size": 40.0}, "PBEsol against HSE06": {"on_each_member's_sign": {"agree": 2, "disagree": 0}, "on_each_pair's_order": {"agree": 1, "disagree": 0}, "mean_difference": 62.5, "mean_absolute_difference_as_percent_of_the_mean_size": 22.6, "mean_absolute_difference_in_changes_between_members_as_percent_of_their_mean_size": 7.5}}}, {"quantity": "the principal hyperfine coupling of ⁹¹Zr, for the shell and along the axis where it's largest in HSE06, in MHz", "methods_and_checks": ["These are calculated by DFT in VASP, in HSE06, a dielectric-dependent PBE0, r²SCAN and PBEsol, all at HSE06's static structure, with no spin–orbit coupling. Even in the hybrids, a small isotropic part can be off by tens of per cent or more for that reason, as each record's tests on radicals show. Each cell has one k-point. For the same spin density a coupling goes as 1/S. Against measured couplings, HSE06's median error in size was 7% for nuclei other than transition-metal guests' own, which passed our check, and 39% for those, which missed it: d³ and d⁵ ions were too small, and the d⁷ and d⁸ ions of Co, Ni and Cu too large."], "members": [{"member": "W_Hf, S = 1/2", "note": "a small coupling of Zr is rough; never the lowest charge", "HSE06": -20.6, "DD-PBE0": -21.6, "r²SCAN": -22.0, "PBEsol": -25.2}, {"member": "v_O, S = 1/2", "note": "on site 2 of O's 4 kinds (2 Hf and 1 Zr at a mean 2.11 Å in the crystal); a small coupling of Zr is rough; never the lowest charge", "HSE06": 14.2, "DD-PBE0": 13.6, "r²SCAN": 12.8, "PBEsol": 10.7}], "agreement": {"margin": 1.0, "all methods": {"on_each_member's_sign": {"agree": 2, "disagree": 0}, "on_each_pair's_order": {"agree": 1, "disagree": 0}}, "DD-PBE0 against HSE06": {"on_each_member's_sign": {"agree": 2, "disagree": 0}, "on_each_pair's_order": {"agree": 1, "disagree": 0}, "mean_difference": -0.8, "mean_absolute_difference_as_percent_of_the_mean_size": 4.6, "mean_absolute_difference_in_changes_between_members_as_percent_of_their_mean_size": 1.1}, "r²SCAN against HSE06": {"on_each_member's_sign": {"agree": 2, "disagree": 0}, "on_each_pair's_order": {"agree": 1, "disagree": 0}, "mean_difference": -1.4, "mean_absolute_difference_as_percent_of_the_mean_size": 8.0, "mean_absolute_difference_in_changes_between_members_as_percent_of_their_mean_size": 0.0}, "PBEsol against HSE06": {"on_each_member's_sign": {"agree": 2, "disagree": 0}, "on_each_pair's_order": {"agree": 1, "disagree": 0}, "mean_difference": -4.05, "mean_absolute_difference_as_percent_of_the_mean_size": 23.3, "mean_absolute_difference_in_changes_between_members_as_percent_of_their_mean_size": 3.2}}}]}